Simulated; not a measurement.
{"material": "Immm LiC(101) on R-3m YOF(0001)", "family": "junctions of semiconductors and insulators", "design": {"substrate": "YOF", "film": "LiC", "fit": 1}, "method": "One abrupt interface between two stoichiometric slabs in vacuum, at 0 K, with the film strained to the substrate. Indices are on the axes of each space group's standard setting. Each crystal was relaxed beforehand in r²SCAN+rVV10 in VASP. The learned potential PET-MAD ranked its faces and endings, and with D3 chose the arrangement, and but for magnetic metals and some other magnets set the film's thinning and inner displacements and each slab's far face, which DFT holds as they are. r²SCAN+rVV10 in our DFT code (PAW, 480 eV, dipole correction) relaxed up to 6 Å on each side of the interface, and the same atoms of each slab alone, for up to three pairs of endings. The values are those of the pair with the highest work of separation less the cost of its two cuts, which is the potential's less what the bare slabs gain in DFT. Band edges are those of the unstrained bulk crystals in HSE06, plus any spin–orbit shift from r²SCAN in VASP, lined up by the atoms' potentials in each slab's middle, and followed to the interface along any field there.", "check_against_measurements": {"summary": "The valence offsets were compared with published measurements on 103 pairs, whatever face was measured, and the conduction offsets on 40, many of them derived from measured gaps. They were 0.91 and 0.93 eV off (root mean square). Half of the valence offsets were within 0.38 eV, but 19 missed by over 1 eV, and the worst by 3.9 eV. Sorted afterwards, those with a face that is said to be made neutral by a partly filled plane, or with a warning of a field, did no better than predicting no change, and those with a gap of over 6 eV were about 1.2 eV off. The work and the dipole are unchecked. About a fifth of the library was added after this comparison: most of its magnets, ordered alloys and semimetals, every crystal of over 24 atoms, and those with Pr, Nd or a noble gas.", "properties": {"valence offset": {"bar": "missed, with a mean error in a change of 0.92 eV, against a bar of 0.35 and 1.76 for predicting no change", "least_change_taken_as_resolved": "0.95 eV"}, "conduction offset": {"bar": "missed, with a mean error in a change of 0.70 eV, against a bar of 0.35 and 1.42 for predicting no change", "least_change_taken_as_resolved": "0.95 eV"}}}, "known_limit": "Our DFT code often warns that a k-mesh, which is shifted off Γ, lacks the crystal's symmetry. For 107 bulk crystals with that warning, the HSE06 gaps were within 0.1 eV of VASP's. Its effect on the slabs is untested.", "warnings": ["Nothing tests how far the two crystals would react in time, or whether this interface could be grown. Other faces, endings or oxygen contents can give very different values."], "substrate": {"formula": "YOF", "space_group": "R-3m", "lattice_lengths_A": [3.786, 3.786, 18.832], "face": "(0001)", "cells_in_the_ending": 1, "outer_planes_before_relaxing": "F, Y at 1.0 Å, O at 1.6 Å", "on_the_relaxed_bare_face": "each element's outermost atom lies at a depth of 0.0 Å for F, 1.1 Å for Y and 1.6 Å for O", "hse06_gap_eV": 6.66, "r2scan_rvv10_gap_without_spin_orbit_coupling_eV": 5.47, "spin_orbit_coupling_included": true, "bare_ionisation_energy_eV": 7.53, "bare_electron_affinity_eV": 0.88}, "film": {"formula": "LiC", "space_group": "Immm", "lattice_lengths_A": [3.582, 4.812, 5.329], "face": "(101)", "cells_in_the_ending": 1, "outer_planes_before_relaxing": "Li, C₂ at 0.7 Å, Li at 1.4 Å, Li at 3.0 Å", "on_the_relaxed_bare_face": "each element's outermost atom lies at a depth of 0.0 Å for Li and 0.5 Å for C", "note": "The lattice lengths are the unstrained crystal's, and the bare levels the strained film's.", "hse06_gap_eV": 4.64, "r2scan_rvv10_gap_without_spin_orbit_coupling_eV": 3.68, "spin_orbit_coupling_included": false, "bare_ionisation_energy_eV": 6.18, "bare_electron_affinity_eV": 1.54}, "fit": "5 cells of LiC(101) on 6 of YOF(0001), with [1-3-1] along [1-210], in 74.5 Å² and 248 atoms; the film is strained by +0.9% and −4.5% in the plane and +0.8% along its normal", "values": {"valence_offset_eV": 1.36, "conduction_offset_eV": -0.66, "work_of_separation_J_per_m2": 0.44, "shortest_distance_across_A": 1.89, "interface_dipole_eV": 0.01, "alignment": "straddling (type I), with the lower conduction edge in LiC and the higher valence edge in LiC"}, "standard_errors": {}, "definitions": {"valence_offset_eV": "The film's valence edge less the substrate's.", "conduction_offset_eV": "The film's conduction edge less the substrate's.", "work_of_separation_J_per_m2": "The energy to part the interface into two relaxed slabs, with the film still strained.", "shortest_distance_across_A": "The shortest distance between an atom of the substrate and one of the film.", "interface_dipole_eV": "How far joining raises the film's levels against the substrate's, from where a common vacuum level puts them."}, "search": ["the learned potential PET-MAD, with D3's dispersion, relaxed 32 placings, and has a work of separation of 0.60 J/m² for this one", "YOF ends, before relaxing and in one cell of its face, in F, Y at 1.0 Å, O at 1.6 Å", "LiC ends, before relaxing and in one cell of its face, in Li, C₂ at 0.7 Å, Li at 1.4 Å, Li at 3.0 Å"], "other_endings": [], "bonding": "shortest distance across 1.89 Å (Li–F, the film's atom first); contacts within 1.17 times their covalent radii and 0.7 Å of both atoms' shortest: Li–F 6.7 per nm² at 1.89–2.10 Å, C–Y 1.3 per nm² at 2.85 Å", "structure": {"cell_A": [[-7.572, 0.0, 0.0], [1.893, -9.836, 0.0], [0.0, 0.0, 51.84]], "symbols": "F Y O O Y F F Y O O Y F F Y O O Y F F Y O O Y F F Y O O Y F F Y O O Y F F Y O O Y F F Y O O Y F F Y O O Y F F Y O O Y F F Y O O Y F F Y O O Y F F Y O O Y F F Y O O Y F F Y O O Y F F Y O O Y F F Y O O Y F F Y O O Y F Li C C Li Li C C Li Li C C Li Li C C Li Li C C Li Li C C Li Li C C Li Li C C Li Li C C Li Li C C Li Li C C Li Li C C Li Li C C Li Li C C Li Li C C Li Li C C Li Li C C Li Li C C Li Li C C Li Li C C Li Li C C Li Li C C Li Li C C Li Li C C Li Li C C Li Li C C Li Li C C Li Li C C Li Li C C Li Li C C Li Li C C Li Li C C Li Li C C Li Li C C Li Li C C Li", "substrate_atoms": 108, "positions_from_the_learned_potential_A": [[-1.89, -5.46, 6.59], [-3.79, -4.37, 7.66], [-3.78, -6.56, 8.23], [-3.79, -4.37, 9.91], [-5.68, -3.28, 10.47], [-1.89, -5.46, 11.53], [-1.89, -3.28, 12.89], [-1.89, -5.46, 13.94], [-3.79, -4.37, 14.49], [-1.89, -5.46, 16.21], [-3.79, -4.37, 16.76], [-3.79, -6.56, 17.81], [-3.79, -4.37, 19.21], [-5.69, -3.28, 20.22], [-1.91, -5.44, 20.83], [-1.91, -3.26, 22.57], [-1.93, -5.46, 23.06], [-3.94, -4.32, 24.11], [-3.78, -2.18, 6.59], [-5.68, -1.09, 7.66], [-5.68, -3.28, 8.23], [-5.68, -1.09, 9.91], [1.89, -9.84, 10.47], [-3.79, -2.19, 11.53], [-3.79, -0.0, 12.89], [-3.79, -2.19, 13.94], [-5.68, -1.09, 14.49], [-3.79, -2.19, 16.21], [-5.68, -1.09, 16.76], [-5.68, -3.28, 17.81], [-5.68, -1.1, 19.21], [-5.66, -9.82, 20.2], [-3.8, -2.2, 20.83], [-3.72, -0.03, 22.52], [-3.83, -2.18, 23.1], [-5.72, -1.08, 24.04], [-5.68, -5.46, 6.59], [0.0, -4.37, 7.66], [0.0, -6.56, 8.23], [0.0, -4.37, 9.91], [-1.89, -3.28, 10.47], [-5.68, -5.46, 11.53], [-5.68, -3.28, 12.89], [-5.68, -5.46, 13.94], [0.0, -4.37, 14.49], [-5.68, -5.46, 16.21], [-0.0, -4.37, 16.76], [0.0, -6.56, 17.81], [-0.01, -4.37, 19.21], [-1.91, -3.27, 20.25], [-5.69, -5.48, 20.8], [-5.72, -3.3, 22.5], [-5.71, -5.48, 23.01], [-0.08, -4.56, 24.21], [0.0, -2.18, 6.59], [-1.89, -1.09, 7.66], [-1.89, -3.28, 8.23], [-1.89, -1.09, 9.91], [-1.89, -9.84, 10.47], [0.0, -2.19, 11.53], [-0.0, -0.0, 12.89], [0.0, -2.19, 13.94], [-1.89, -1.09, 14.49], [-0.0, -2.19, 16.21], [-1.89, -1.09, 16.76], [-1.89, -3.28, 17.81], [-1.9, -1.1, 19.21], [-3.77, -0.02, 20.23], [-0.02, -2.18, 20.8], [-5.65, -9.79, 22.44], [0.02, -2.16, 23.03], [-1.53, -0.92, 24.23], [0.0, -8.74, 6.59], [-1.89, -7.65, 7.66], [-1.89, -9.84, 8.23], [-1.89, -7.65, 9.91], [-3.79, -6.56, 10.47], [0.0, -8.74, 11.53], [-0.0, -6.56, 12.89], [-0.0, -8.74, 13.94], [-1.89, -7.65, 14.49], [-0.0, -8.74, 16.21], [-1.89, -7.65, 16.76], [-1.89, -9.84, 17.81], [-1.89, -7.63, 19.2], [-3.78, -6.56, 20.23], [0.0, -8.74, 20.78], [-0.05, -6.58, 22.49], [0.03, -8.74, 23.01], [-1.9, -7.85, 24.24], [-3.78, -8.74, 6.59], [-5.68, -7.65, 7.66], [-5.68, -9.84, 8.23], [-5.68, -7.65, 9.91], [-0.0, -6.56, 10.47], [-3.79, -8.74, 11.53], [-3.79, -6.56, 12.89], [-3.79, -8.74, 13.94], [-5.68, -7.65, 14.49], [-3.79, -8.74, 16.21], [-5.68, -7.65, 16.76], [-5.68, -9.84, 17.81], [-5.67, -7.65, 19.21], [-0.02, -6.56, 20.21], [-3.74, -8.74, 20.8], [-3.78, -6.57, 22.52], [-3.76, -8.77, 23.05], [-5.64, -7.57, 24.19], [-2.22, -2.27, 45.25], [-3.63, -0.64, 44.68], [-2.52, -0.09, 44.7], [-2.05, -8.25, 43.96], [-3.02, -0.51, 42.42], [-1.05, -0.8, 41.67], [-4.1, -2.21, 41.69], [-2.12, -2.49, 40.96], [-1.95, -8.53, 39.43], [-2.64, -2.85, 38.7], [-1.49, -2.39, 38.71], [-2.93, -0.65, 37.98], [-2.02, -2.76, 36.44], [-3.46, -1.01, 35.7], [-2.31, -0.55, 35.71], [-1.86, -8.65, 34.98], [-2.84, -0.92, 33.44], [-0.88, -1.14, 32.71], [-3.89, -2.65, 32.72], [-1.93, -2.88, 31.99], [-1.81, -8.92, 30.47], [-2.46, -3.28, 29.64], [-1.36, -2.7, 29.74], [-2.84, -1.02, 29.04], [-1.95, -3.05, 27.33], [-3.43, -1.7, 26.04], [-2.88, -0.97, 26.89], [-1.87, -8.89, 25.92], [0.43, -8.17, 45.25], [-0.98, -6.54, 44.68], [0.13, -5.99, 44.7], [-1.29, -4.32, 43.96], [-0.37, -6.42, 42.42], [-5.97, -6.7, 41.67], [-1.45, -8.11, 41.69], [0.53, -8.39, 40.96], [-1.19, -4.59, 39.43], [0.01, -8.75, 38.7], [1.16, -8.29, 38.71], [-0.28, -6.55, 37.98], [0.63, -8.66, 36.44], [-0.81, -6.91, 35.7], [0.34, -6.46, 35.71], [-1.1, -4.72, 34.98], [-0.19, -6.82, 33.44], [-5.8, -7.05, 32.71], [-1.24, -8.55, 32.72], [0.72, -8.78, 31.99], [-1.03, -4.95, 30.45], [0.19, -9.2, 29.76], [1.29, -8.62, 29.79], [-0.12, -6.91, 29.02], [0.5, -9.08, 27.56], [-0.59, -7.39, 26.84], [0.46, -6.73, 26.83], [-0.5, -4.91, 26.06], [-5.63, -0.3, 45.25], [-5.15, -8.51, 44.68], [-4.03, -7.96, 44.7], [-5.46, -6.29, 43.96], [-4.54, -8.38, 42.42], [-2.56, -8.67, 41.67], [-7.5, -0.24, 41.69], [-5.53, -0.52, 40.96], [-5.36, -6.56, 39.43], [-6.04, -0.88, 38.7], [-4.89, -0.42, 38.71], [-4.44, -8.52, 37.98], [-5.42, -0.79, 36.44], [-4.98, -8.88, 35.7], [-3.82, -8.42, 35.71], [-5.27, -6.68, 34.98], [-4.36, -8.79, 33.44], [-2.39, -9.01, 32.71], [-7.3, -0.68, 32.72], [-5.33, -0.91, 31.99], [-5.14, -6.96, 30.43], [-5.85, -1.39, 29.63], [-4.79, -0.77, 29.8], [-4.33, -8.99, 28.91], [-5.47, -1.3, 27.01], [-5.08, -9.39, 26.71], [-3.92, -8.91, 26.66], [-5.21, -7.25, 26.01], [-6.39, -4.24, 45.25], [-0.23, -2.6, 44.68], [-6.68, -2.06, 44.7], [-0.53, -0.38, 43.96], [0.39, -2.48, 42.42], [-5.21, -2.77, 41.67], [-0.69, -4.18, 41.69], [-6.28, -4.46, 40.96], [-0.44, -0.66, 39.43], [0.77, -4.82, 38.7], [-5.65, -4.36, 38.71], [0.48, -2.62, 37.98], [-6.18, -4.73, 36.44], [-0.05, -2.98, 35.7], [-6.47, -2.52, 35.71], [-0.34, -0.78, 34.98], [-7.01, -2.89, 33.44], [-5.04, -3.11, 32.71], [-0.48, -4.62, 32.72], [-6.09, -4.85, 31.99], [-0.24, -1.05, 30.43], [0.95, -5.2, 29.76], [-5.45, -4.79, 29.69], [-6.97, -3.03, 28.88], [-5.76, -5.24, 27.5], [0.11, -2.81, 26.65], [-6.34, -3.36, 26.63], [-0.88, -1.04, 25.98], [-2.98, -6.2, 45.25], [-4.39, -4.57, 44.68], [-3.27, -4.02, 44.7], [-4.7, -2.35, 43.96], [-3.78, -4.45, 42.42], [-1.8, -4.73, 41.67], [-4.85, -6.15, 41.69], [-2.88, -6.43, 40.96], [-4.6, -2.63, 39.43], [-3.39, -6.78, 38.7], [-2.24, -6.33, 38.71], [-3.68, -4.58, 37.98], [-2.77, -6.69, 36.44], [-4.22, -4.95, 35.7], [-3.07, -4.49, 35.71], [-4.51, -2.75, 34.98], [-3.6, -4.86, 33.44], [-1.64, -5.08, 32.71], [-4.65, -6.59, 32.72], [-2.68, -6.81, 31.99], [-4.44, -3.03, 30.39], [-3.18, -7.3, 29.68], [-2.11, -6.67, 29.81], [-3.44, -5.03, 28.92], [-2.64, -7.21, 27.47], [-3.77, -5.57, 26.75], [-2.67, -4.99, 26.65], [-4.32, -3.69, 25.85]], "relaxed_positions_A": [[-1.89, -5.46, 6.59], [-3.79, -4.37, 7.66], [-3.78, -6.56, 8.23], [-3.79, -4.37, 9.91], [-5.68, -3.28, 10.47], [-1.89, -5.46, 11.53], [-1.89, -3.28, 12.89], [-1.89, -5.46, 13.94], [-3.79, -4.37, 14.49], [-1.89, -5.46, 16.21], [-3.79, -4.37, 16.76], [-3.79, -6.56, 17.81], [-3.79, -4.37, 19.18], [-5.68, -3.28, 20.23], [-1.91, -5.44, 20.81], [-1.91, -3.25, 22.55], [-1.93, -5.47, 23.06], [-3.93, -4.33, 24.06], [-3.78, -2.18, 6.59], [-5.68, -1.09, 7.66], [-5.68, -3.28, 8.23], [-5.68, -1.09, 9.91], [1.89, -9.84, 10.47], [-3.79, -2.19, 11.53], [-3.79, 0.0, 12.89], [-3.79, -2.19, 13.94], [-5.68, -1.09, 14.49], [-3.79, -2.19, 16.21], [-5.68, -1.09, 16.76], [-5.68, -3.28, 17.81], [-5.68, -1.1, 19.18], [-5.66, -9.82, 20.2], [-3.8, -2.2, 20.81], [-3.71, -0.03, 22.51], [-3.83, -2.18, 23.13], [-5.72, -1.08, 23.98], [-5.68, -5.46, 6.59], [0.0, -4.37, 7.66], [0.0, -6.56, 8.23], [0.0, -4.37, 9.91], [-1.89, -3.28, 10.47], [-5.68, -5.46, 11.53], [-5.68, -3.28, 12.89], [-5.68, -5.46, 13.94], [0.0, -4.37, 14.49], [-5.68, -5.46, 16.21], [0.0, -4.37, 16.76], [0.0, -6.56, 17.81], [-0.01, -4.37, 19.18], [-1.91, -3.26, 20.26], [-5.69, -5.48, 20.78], [-5.72, -3.3, 22.48], [-5.72, -5.47, 23.01], [-0.08, -4.55, 24.15], [0.0, -2.18, 6.59], [-1.89, -1.09, 7.66], [-1.89, -3.28, 8.23], [-1.89, -1.09, 9.91], [-1.89, -9.84, 10.47], [0.0, -2.19, 11.53], [0.0, 0.0, 12.89], [0.0, -2.19, 13.94], [-1.89, -1.09, 14.49], [0.0, -2.19, 16.21], [-1.89, -1.09, 16.76], [-1.89, -3.28, 17.81], [-1.89, -1.1, 19.18], [-3.77, -0.02, 20.23], [-0.01, -2.18, 20.79], [-5.65, -9.78, 22.41], [0.02, -2.16, 23.03], [-1.52, -0.91, 24.19], [0.0, -8.74, 6.59], [-1.89, -7.65, 7.66], [-1.89, -9.84, 8.23], [-1.89, -7.65, 9.91], [-3.79, -6.56, 10.47], [0.0, -8.74, 11.53], [0.0, -6.56, 12.89], [0.0, -8.74, 13.94], [-1.89, -7.65, 14.49], [0.0, -8.74, 16.21], [-1.89, -7.65, 16.76], [-1.89, -9.84, 17.81], [-1.89, -7.63, 19.17], [-3.78, -6.56, 20.23], [0.0, -8.74, 20.76], [-0.04, -6.58, 22.46], [0.04, -8.73, 23.01], [-1.9, -7.8, 24.16], [-3.78, -8.74, 6.59], [-5.68, -7.65, 7.66], [-5.68, -9.84, 8.23], [-5.68, -7.65, 9.91], [-0.0, -6.56, 10.47], [-3.79, -8.74, 11.53], [-3.79, -6.56, 12.89], [-3.79, -8.74, 13.94], [-5.68, -7.65, 14.49], [-3.79, -8.74, 16.21], [-5.68, -7.65, 16.76], [-5.68, -9.84, 17.81], [-5.67, -7.65, 19.18], [-0.02, -6.55, 20.21], [-3.74, -8.75, 20.78], [-3.79, -6.57, 22.49], [-3.77, -8.76, 23.05], [-5.64, -7.57, 24.13], [-2.24, -2.28, 45.22], [-3.65, -0.64, 44.65], [-2.54, -0.09, 44.67], [-2.07, -8.26, 43.93], [-3.04, -0.52, 42.39], [-1.06, -0.8, 41.64], [-4.12, -2.22, 41.66], [-2.14, -2.5, 40.93], [-1.97, -8.53, 39.4], [-2.66, -2.85, 38.67], [-1.5, -2.4, 38.68], [-2.94, -0.65, 37.95], [-2.04, -2.76, 36.41], [-3.48, -1.02, 35.67], [-2.33, -0.56, 35.68], [-1.88, -8.65, 34.95], [-2.86, -0.93, 33.41], [-0.9, -1.15, 32.68], [-3.91, -2.66, 32.69], [-1.94, -2.88, 31.96], [-1.81, -8.94, 30.45], [-2.45, -3.29, 29.6], [-1.36, -2.71, 29.67], [-2.83, -1.03, 29.01], [-1.92, -3.05, 27.32], [-3.43, -1.71, 25.92], [-2.91, -1.01, 26.82], [-1.87, -8.92, 25.94], [0.41, -8.18, 45.22], [-1.0, -6.54, 44.65], [0.12, -5.99, 44.67], [-1.31, -4.32, 43.93], [-0.39, -6.42, 42.39], [-5.98, -6.7, 41.64], [-1.47, -8.12, 41.66], [0.51, -8.4, 40.93], [-1.21, -4.6, 39.4], [-0.01, -8.76, 38.67], [1.15, -8.3, 38.68], [-0.29, -6.56, 37.95], [0.62, -8.66, 36.41], [-0.83, -6.92, 35.67], [0.32, -6.46, 35.68], [-1.12, -4.72, 34.95], [-0.21, -6.83, 33.41], [-5.82, -7.05, 32.68], [-1.26, -8.56, 32.69], [0.71, -8.79, 31.96], [-1.03, -4.97, 30.42], [0.18, -9.2, 29.73], [1.29, -8.64, 29.73], [-0.12, -6.92, 29.0], [0.53, -9.07, 27.54], [-0.6, -7.39, 26.75], [0.47, -6.75, 26.77], [-0.5, -4.91, 26.05], [-5.65, -0.31, 45.22], [-5.17, -8.51, 44.65], [-4.05, -7.96, 44.67], [-5.47, -6.29, 43.93], [-4.55, -8.39, 42.39], [-2.58, -8.67, 41.64], [-7.52, -0.25, 41.66], [-5.54, -0.53, 40.93], [-5.38, -6.57, 39.4], [-6.06, -0.89, 38.67], [-4.91, -0.43, 38.68], [-4.46, -8.52, 37.95], [-5.44, -0.8, 36.41], [-4.99, -8.89, 35.67], [-3.84, -8.43, 35.68], [-5.28, -6.69, 34.95], [-4.37, -8.8, 33.41], [-2.41, -9.02, 32.68], [-7.32, -0.69, 32.69], [-5.35, -0.92, 31.96], [-5.16, -6.97, 30.41], [-5.86, -1.39, 29.56], [-4.8, -0.76, 29.73], [-4.33, -8.98, 28.9], [-5.46, -1.3, 27.09], [-5.08, -9.39, 26.63], [-3.92, -8.93, 26.58], [-5.18, -7.24, 26.0], [-6.41, -4.24, 45.22], [-0.24, -2.61, 44.65], [-6.7, -2.06, 44.67], [-0.55, -0.39, 43.93], [0.37, -2.49, 42.39], [-5.23, -2.77, 41.64], [-0.71, -4.18, 41.66], [-6.3, -4.46, 40.93], [-0.45, -0.67, 39.4], [0.75, -4.82, 38.67], [-5.67, -4.36, 38.68], [0.46, -2.62, 37.95], [-6.2, -4.73, 36.41], [-0.07, -2.98, 35.67], [-6.49, -2.53, 35.68], [-0.36, -0.79, 34.95], [-7.02, -2.89, 33.41], [-5.06, -3.12, 32.68], [-0.5, -4.62, 32.69], [-6.11, -4.85, 31.96], [-0.24, -1.06, 30.4], [0.95, -5.21, 29.7], [-5.45, -4.78, 29.65], [-6.96, -3.04, 28.86], [-5.75, -5.26, 27.48], [0.13, -2.79, 26.57], [-6.33, -3.36, 26.54], [-0.89, -1.05, 25.96], [-3.0, -6.21, 45.22], [-4.41, -4.58, 44.65], [-3.29, -4.03, 44.67], [-4.72, -2.36, 43.93], [-3.8, -4.45, 42.39], [-1.82, -4.74, 41.64], [-4.87, -6.15, 41.66], [-2.89, -6.43, 40.93], [-4.62, -2.63, 39.4], [-3.41, -6.79, 38.67], [-2.26, -6.33, 38.68], [-3.7, -4.59, 37.95], [-2.79, -6.7, 36.41], [-4.24, -4.95, 35.67], [-3.09, -4.49, 35.68], [-4.53, -2.75, 34.95], [-3.62, -4.86, 33.41], [-1.65, -5.08, 32.68], [-4.67, -6.59, 32.69], [-2.7, -6.82, 31.96], [-4.44, -3.04, 30.37], [-3.19, -7.3, 29.64], [-2.11, -6.68, 29.75], [-3.45, -5.03, 28.93], [-2.62, -7.21, 27.46], [-3.76, -5.58, 26.68], [-2.66, -5.0, 26.58], [-4.32, -3.69, 25.84]], "largest_force_eV_per_A": 0.049}, "run_times": ["structure search with the learned potential PET-MAD and D3 (248 atoms): 704 s on 16 vCPUs (AMD EPYC).", "r²SCAN+rVV10 potentials and edges of a bulk crystal in our DFT code, 2 runs (4 to 6 atoms): 5 to 11 s each on 16 vCPUs (AMD EPYC).", "HSE06 band edges of a bulk crystal in our DFT code, 2 runs (4 to 6 atoms): 4 to 9 s each on 16 vCPUs (AMD EPYC).", "r²SCAN+rVV10 relaxation of a slab in our DFT code, 3 runs (108 to 248 atoms): 33 to 434 s each on 16 vCPUs (AMD EPYC, Intel Xeon).", "r²SCAN+rVV10 single point of a slab in our DFT code, 3 runs (108 to 248 atoms): 33 to 246 s each on 16 vCPUs (AMD EPYC, Intel Xeon)."]}